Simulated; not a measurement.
{"formula": "Y4Cu5Zn3", "space_group": "Pm", "property": "plasma frequency and Fermi velocity", "method": {"name": "r²SCAN", "program": "The DFT code and BoltzTraP2 26.3.1", "known_error": "In our tests on 28 metals, its plasma frequencies missed the measured ones by 13% in the median and were mostly too high, most of all in the magnets Fe and FeSn, at 1.7 and 2.6 times the measured."}, "notes": ["BoltzTraP2 interpolated the bands from 1870 irreducible k-points. The sums over the Fermi surface are at 300 K, without spin–orbit coupling. The plasma frequency is Drude's, unscreened. All electrons are taken to have one mean free path λ, which isn't calculated. Correlations that make electrons heavier are left out."], "structure": {"cell": {"a": 6.911, "b": 4.356, "c": 7.292, "beta": 91.59}, "sites": [["Y", "1a", 0, 0, 0], ["Y", "1a", 0.4946, 0, 0.9019], ["Y", "1b", 0.0192, 0.5, 0.3981], ["Y", "1b", 0.5151, 0.5, 0.4891], ["Cu", "1a", 0.2093, 0, 0.6061], ["Cu", "1a", 0.3175, 0, 0.2803], ["Cu", "1a", 0.7082, 0, 0.283], ["Cu", "1b", 0.307, 0.5, 0.1106], ["Cu", "1b", 0.8042, 0.5, 0.7872], ["Zn", "1a", 0.8209, 0, 0.6173], ["Zn", "1b", 0.1897, 0.5, 0.7775], ["Zn", "1b", 0.6939, 0.5, 0.1138]], "relaxed_in": "r²SCAN", "starting_structure": "a guess, made by putting other elements into another crystal's structure, and relaxing or resizing it with learned potentials"}, "values": {"plasma_frequency_eV": 3.29, "rms_fermi_velocity_1e5_m_per_s": 3.43, "resistivity_times_mean_free_path_1e-16_ohm_m2": 17.2, "lowest_plasma_frequency_eV": 2.57, "highest_plasma_frequency_eV": 3.92, "resistivity_times_mean_free_path_along_best_axis_1e-16_ohm_m2": 13.1, "resistivity_times_mean_free_path_along_worst_axis_1e-16_ohm_m2": 27.2}, "ground_state": {"method": "r²SCAN", "program": "dft", "energy_above_hull_meV_per_atom": 4, "magnetic_order": "none"}, "notes_on_the_results": {"notes": ["The plasma frequency is 3.92 eV along b, 3.24 at 4° from a and 2.57 at 4° from the normal to the ab plane, with a root mean square of 3.29. On their own k-mesh, these sums have 0.64 states per eV and atom at the Fermi level.", "The resistivity times λ is 13.1 × 10⁻¹⁶ Ω m² along b, 16.3 at 2° from a and 27.2 at 2° from the normal to the ab plane, with a harmonic mean of 17.2."]}, "run_times": {"this_property": ["r²SCAN single point with band energies, 8 runs (12 atoms, 192 k-points): from 23 s (bands at 104 k-points) to 67 s (bands at 935 k-points) on 16 vCPUs (AMD EPYC), summing to 6.2 min.", "BoltzTraP2, band interpolation and Boltzmann transport, 4 runs (12 atoms): from 4 s (8 bands, 104 irreducible k-points) to 18 s (10 bands, 1,870 irreducible k-points) on 4 vCPUs (AMD EPYC), summing to 32 s.", "Together these used 1.7 vCPU-hours."]}}